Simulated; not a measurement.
{"material": "amorphous Si₅₄Sr₃₇Y₉ oxynitride with 39% N", "family": "silicate, aluminate and oxynitride glasses", "design": {"Al": 0, "Mg": 0, "Sr": 37, "La": 0, "Y": 9, "Sc": 0, "Ta": 0, "Ti": 0, "nitrogen": 39}, "nominal_atomic_percent": {"Si": 23.21, "Sr": 15.9, "Y": 3.87, "O": 34.78, "N": 22.24}, "method": "One small cell of this glass, which a learned potential quenched from the melt. r²SCAN in the DFT code relaxed the atoms without spin, in a cell whose volume the potential had set, and HSE06 was run on the result. A gap lies between a cell's highest filled and lowest empty levels at Γ, so tail and defect states count. The formation energy is from the elements' crystals and O₂ and N₂ molecules, with no correction. The quench is many orders of magnitude faster than any real melt's, and the glass has no hydrogen or pores, so a deposited film may be denser or lighter. This composition may crystallise, unmix or lose nitrogen when it is really melted.", "check_against_measurements": "None of these values has been checked against measurements.", "atoms_in_the_cell": {"N": 17, "O": 27, "Si": 18, "Sr": 12, "Y": 3}, "shows_crystalline_order": false, "formation_energy_ev_per_atom": -2.395, "r2scan_gap_ev": 3.179, "hse06_gap_ev": 3.997, "relaxation": {"converged": true, "steps": 6, "energy_change_ev": -0.098, "largest_force_left_ev_per_angstrom": 0.06}, "structure_from_the_learned_potential": {"cubic_cell_side_angstrom": 10.366, "positions_angstrom": {"N": [[9.122, 4.817, 1.221], [2.097, 5.536, 0.848], [5.559, 7.484, 3.868], [6.86, 1.547, 0.951], [4.507, 4.223, 10.153], [8.45, 10.136, 9.765], [0.964, 2.811, 6.429], [2.679, 0.259, 2.514], [8.951, 9.229, 2.192], [9.06, 7.488, 0.355], [1.357, 8.304, 1.267], [5.075, 1.83, 3.081], [0.241, 6.616, 2.765], [1.9, 3.718, 9.147], [5.01, 6.497, 1.379], [4.331, 7.855, 6.442], [2.698, 2.802, 1.486]], "O": [[4.367, 5.058, 3.669], [3.475, 3.847, 6.791], [7.86, 3.872, 6.673], [2.639, 2.207, 4.236], [6.893, 5.604, 10.152], [9.28, 5.497, 9.014], [9.667, 1.844, 0.653], [6.883, 6.996, 6.252], [4.79, 7.538, 9.146], [8.926, 5.125, 4.199], [2.246, 0.34, 6.092], [0.214, 1.152, 4.44], [6.0, 2.292, 7.757], [2.879, 7.06, 3.159], [2.426, 8.531, 8.158], [4.02, 8.975, 0.888], [1.334, 5.427, 6.973], [10.015, 8.577, 6.533], [0.296, 3.707, 3.167], [4.771, 9.999, 8.153], [8.348, 2.433, 8.996], [6.538, 8.62, 0.584], [6.328, 9.522, 5.372], [7.632, 2.489, 3.565], [2.034, 0.221, 10.256], [8.263, 1.308, 6.559], [6.302, 4.095, 1.959]], "Si": [[8.2, 8.986, 0.607], [7.574, 2.466, 7.499], [3.448, 1.82, 2.7], [8.517, 5.888, 0.071], [2.477, 9.658, 1.131], [4.037, 8.555, 7.944], [2.855, 4.092, 0.296], [5.632, 4.993, 0.751], [1.791, 6.736, 1.937], [9.77, 5.064, 2.763], [10.042, 7.972, 1.764], [1.538, 1.596, 5.377], [4.479, 6.535, 3.04], [1.952, 3.919, 7.413], [6.501, 2.458, 2.348], [5.087, 7.849, 0.365], [5.73, 7.942, 5.482], [8.222, 1.334, 0.0]], "Sr": [[0.677, 10.337, 8.236], [5.788, 9.787, 2.772], [7.187, 9.396, 7.761], [9.211, 6.202, 6.594], [1.243, 6.716, 9.145], [4.675, 1.199, 5.985], [4.545, 1.558, 9.813], [8.81, 9.75, 4.775], [6.579, 4.926, 4.444], [5.276, 5.146, 7.875], [2.28, 4.627, 4.573], [1.982, 8.331, 5.578]], "Y": [[10.137, 3.636, 9.859], [9.224, 2.932, 5.028], [0.751, 1.642, 2.236]]}}, "structure_relaxed_by_dft": {"cubic_cell_side_angstrom": 10.366, "positions_angstrom": {"N": [[9.088, 4.829, 1.231], [2.068, 5.502, 0.878], [5.562, 7.489, 3.867], [6.849, 1.53, 0.971], [4.504, 4.198, 10.166], [8.447, 10.145, 9.756], [0.967, 2.854, 6.383], [2.713, 0.222, 2.541], [8.968, 9.26, 2.175], [9.038, 7.497, 0.355], [1.363, 8.291, 1.273], [5.078, 1.835, 3.096], [0.214, 6.612, 2.747], [1.896, 3.776, 9.129], [4.982, 6.483, 1.383], [4.353, 7.881, 6.44], [2.702, 2.763, 1.465]], "O": [[4.389, 5.051, 3.663], [3.49, 3.838, 6.779], [7.885, 3.86, 6.664], [2.624, 2.197, 4.222], [6.871, 5.606, 10.15], [9.252, 5.486, 9.014], [9.659, 1.847, 0.661], [6.919, 7.032, 6.233], [4.803, 7.549, 9.139], [8.926, 5.122, 4.214], [2.239, 0.367, 6.13], [0.217, 1.144, 4.449], [5.99, 2.341, 7.743], [2.87, 7.026, 3.182], [2.444, 8.526, 8.153], [4.027, 8.975, 0.875], [1.358, 5.454, 6.94], [9.977, 8.581, 6.548], [0.28, 3.702, 3.156], [4.785, 10.02, 8.15], [8.331, 2.428, 9.0], [6.537, 8.625, 0.586], [6.341, 9.536, 5.36], [7.63, 2.501, 3.568], [2.037, 0.22, 10.28], [8.231, 1.279, 6.572], [6.312, 4.1, 1.961]], "Si": [[8.191, 8.998, 0.608], [7.573, 2.466, 7.493], [3.448, 1.803, 2.698], [8.496, 5.894, 0.072], [2.486, 9.646, 1.138], [4.056, 8.573, 7.941], [2.844, 4.08, 0.3], [5.623, 4.987, 0.763], [1.783, 6.724, 1.952], [9.747, 5.05, 2.765], [10.041, 7.981, 1.758], [1.536, 1.603, 5.376], [4.483, 6.532, 3.053], [1.963, 3.938, 7.39], [6.498, 2.465, 2.354], [5.093, 7.839, 0.365], [5.746, 7.956, 5.473], [8.216, 1.339, 0.011]], "Sr": [[0.703, 10.323, 8.269], [5.738, 9.788, 2.759], [7.226, 9.393, 7.739], [9.22, 6.213, 6.581], [1.279, 6.682, 9.148], [4.68, 1.202, 5.97], [4.549, 1.556, 9.813], [8.82, 9.753, 4.77], [6.578, 4.94, 4.451], [5.281, 5.081, 7.919], [2.293, 4.608, 4.522], [1.998, 8.317, 5.589]], "Y": [[10.127, 3.662, 9.892], [9.232, 2.94, 5.013], [0.744, 1.622, 2.231]]}}, "run_times": ["a learned potential's quench at 7 K/ps in LAMMPS, 4 melts to a run, 4 runs (398 to 400 atoms): 4,088 to 4,334 s each on 4 vCPUs (AMD EPYC).", "a learned potential's quench of 6 small cells in LAMMPS (77 atoms): 294 s on 4 vCPUs (AMD EPYC).", "r²SCAN relaxation, 6 runs (77 to 83 atoms): 40 to 76 s each on 16 vCPUs (Intel Xeon).", "r²SCAN single point, 6 runs (77 to 83 atoms): 10 to 28 s each on 16 vCPUs (Intel Xeon).", "HSE06 single point, 6 runs (77 to 83 atoms): 19 to 35 s each on 16 vCPUs (Intel Xeon)."]}